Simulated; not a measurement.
{"series": "Adsorption of compounds of Zr on a free monolayer of MoS₂, with one top S in 16 missing", "what_changes": "the ligands", "about": "These values are gathered from the members' own records, and the series may have further members that aren't given here. A pair of members is compared in the methods that have both. The methods disagree on it if two put it in opposite orders, each by more than any stated margin, and it's otherwise too close to tell if one is within that margin. Signs are counted likewise. A percentage is null where the mean size is within the margin. Agreement between methods doesn't show that they're right.", "quantities": [{"quantity": "adsorption energy, in eV", "methods_and_checks": ["Plane-wave PAW DFT, with one adsorbate in a periodic slab's cell. A learned potential proposed the poses, r²SCAN+rVV10 relaxed the best, and the other functionals took its lowest structure, which they relaxed again on metals and left as it was elsewhere, so another form may be lower in them. Each value is for the lowest structure found in which the adsorbate stays whole, counted from the clean slab and the free adsorbate, and is negative for binding. A member that reacted in every start, or in effect in its lowest structure, is missing. Reactions weren't searched for and no barrier was calculated, so a member with no remark on a lower product may be only metastable too. Members can also differ in their cell, as each one's coverage shows, and unlike surfaces in their slab's thickness and in how fully they're ended."], "members": [{"member": "ZrCl4", "note": "0.7 per nm²; no bond to the surface; its class is unchecked against measurements", "r²SCAN+rVV10": -0.53, "rev-vdW-DF2": -0.49, "RPBE-D3": -0.57, "HSE06-D3": -0.89, "ωB97M-V": -0.66}, {"member": "Zr(NMe2)4", "note": "0.7 per nm²; Zr partly bonded to the surface's S at 3.34 Å, with 2 Mo–S bonds of the slab opened; its class is unchecked against measurements; its own record has a doubt", "r²SCAN+rVV10": -0.91, "rev-vdW-DF2": -0.86, "RPBE-D3": -0.97, "HSE06-D3": -1.25}, {"member": "ZrCp(NMe2)3", "note": "0.7 per nm²; no bond to the surface; its class is unchecked against measurements; its own record has a doubt", "r²SCAN+rVV10": -0.87, "rev-vdW-DF2": -0.82, "RPBE-D3": -0.95, "HSE06-D3": -1.2}, {"member": "Zr(NEtMe)4", "note": "0.7 per nm²; no bond to the surface; its class is unchecked against measurements; its own record has a doubt. ", "r²SCAN+rVV10": -0.97, "rev-vdW-DF2": -0.94, "RPBE-D3": -1.11, "HSE06-D3": -1.39}], "agreement": {"margin": 0.05, "all methods": {"on_each_member's_sign": {"agree": 4, "disagree": 0}, "on_each_pair's_order": {"agree": 5, "disagree": 0, "too_close_to_tell": 1}}, "rev-vdW-DF2 against r²SCAN+rVV10": {"on_each_member's_sign": {"agree": 4, "disagree": 0}, "on_each_pair's_order": {"agree": 5, "disagree": 0, "too_close_to_tell": 1}, "mean_difference": 0.0425, "mean_absolute_difference_as_percent_of_the_mean_size": 5.2, "mean_absolute_difference_in_changes_between_members_as_percent_of_their_mean_size": 5.1}, "RPBE-D3 against r²SCAN+rVV10": {"on_each_member's_sign": {"agree": 4, "disagree": 0}, "on_each_pair's_order": {"agree": 5, "disagree": 0, "too_close_to_tell": 1}, "mean_difference": -0.08, "mean_absolute_difference_as_percent_of_the_mean_size": 9.8, "mean_absolute_difference_in_changes_between_members_as_percent_of_their_mean_size": 23.5}, "HSE06-D3 against r²SCAN+rVV10": {"on_each_member's_sign": {"agree": 4, "disagree": 0}, "on_each_pair's_order": {"agree": 5, "disagree": 0, "too_close_to_tell": 1}, "mean_difference": -0.362, "mean_absolute_difference_as_percent_of_the_mean_size": 44.2, "mean_absolute_difference_in_changes_between_members_as_percent_of_their_mean_size": 21.3}}}]}